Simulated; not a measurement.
{"formula": "Li2FePd3O8", "space_group": "R-3m", "property": "magnetocrystalline anisotropy and orbital moments", "method": {"name": "r²SCAN with spin–orbit coupling, by second variation with a local stand-in for r²SCAN's exchange–correlation kernel in the spins' response", "program": "dft", "known_error": "On 20 ferromagnetic metals in our tests, given their measured structures and orders, it had the measured easy direction for 15 and the anisotropy constant within a factor of two for 10, but another order can reverse its sign."}, "notes": ["These values belong to the calculated collinear order, which may well not be the real one, and another order would have others.", "The finest k-mesh has 2,744 points, with 93 empty bands and a smearing of 0.1 eV.", "An element's sites are numbered as they come in the structure.", "The remaining notes are on the crystal's structure and ground state.", "Without a U, r²SCAN can turn an insulating oxide or halide with moments into a metal.", "r²SCAN can give a metal moments that are too large, or that the real one lacks, and can choose the wrong order."], "caution": "The crystal's structure or ground state is in some doubt; see the notes after the results.", "values": {"anisotropy_constant_MJ_per_m3": null}, "structure": {"cell": {"a": 6.096, "c": 14.449}, "sites": [["Li", "6c", 0, 0, 0.3829], ["Fe", "3a", 0, 0, 0], ["Pd", "9d", 0.5, 0, 0.5], ["O", "6c", 0, 0, 0.2406], ["O", "18h", 0.1496, 0.8504, 0.0885]], "relaxed_in": "r²SCAN", "starting_structure": "a guess, made by putting other elements into another crystal's structure, and relaxing or resizing it with learned potentials"}, "ground_state": {"method": "r²SCAN", "program": "dft", "energy_above_hull_meV_per_atom": 33, "magnetic_order": "ferromagnetic", "kind_of_order_is_decided_in_this_method": false}, "notes_on_the_results": {"notes": ["None of the figures below is given as a value, since it is an oxide or a halide that comes out as a metal, which is often false and then spoils the anisotropy.", "Spin–orbit coupling is added to the collinear state by second variation. In r²SCAN the spin moments within atomic spheres are Fe 3.89, Pd −0.18, O1 −0.11, O2 0.11 μB. The net spin moment gives μ₀M = 0.30 T.", "The easy axis comes out as c. Spins at right angles to it, along a, cost 0.096 meV per magnetic atom more, so K = 0.099 MJ/m³, to within about 0.001 from the k-points and their smearing.", "Orbital moments within atomic spheres, in second variation, with the spins along c and then along a, and positive where parallel to the atom's spin: Fe 0.022 and 0.022; Pd 0.021 and 0.018 μB.", "The remaining notes are on the crystal's structure and ground state.", "The magnetic order is undecided, since the lowest states are too close to rank with confidence.", "The Fe ions lie on a symmetry axis and, by a rough count from the net moment, may have their d level partly filled. Uniform strains that split it led to no clearly lower state, but no run started from a Jahn–Teller distortion that alternates from ion to ion. So r²SCAN could have missed a gap that needs such a distortion, or an order of the orbitals or charges.", "The ground state's Fermi level lies about 0.4 eV above a gap of about 0.4 eV, with 1 electron between them for every 14 atoms."]}, "run_times": {"this_property": ["r²SCAN single point with force-theorem magnetic anisotropy, 2 runs (14 atoms, 7×7×7 k-mesh, spin-polarised): 46 s and 2.3 min (14×14×14 k-mesh for the non-self-consistent bands) on 16 vCPUs (Intel Xeon).", "pymatgen, Ewald sums of magnetic dipoles: 1 s on 4 vCPUs (AMD EPYC).", "Together these used 50 vCPU-minutes."]}}